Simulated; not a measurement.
{"series": "Core-level shifts of the host's atoms around a guest on a site of O next to Ta on a site of Zr in monoclinic ZrO₂", "what_changes": "the guest and the charge, and with them at times the shape or the kind of site", "about": "These values are gathered from the members' own records, and the series may have further members that aren't given here. A pair of members is compared in the methods that have both. The methods disagree on it if two put it in opposite orders, each by more than any stated margin, and it's otherwise too close to tell if one is within that margin. Signs are counted likewise. A percentage is null where the mean size is within the margin. Agreement between methods doesn't show that they're right.", "quantities": [{"quantity": "the O 1s shift of any O that is bonded to H, or else of the defect's own O, or else of the one whose bonds it changes most, or if our count of bonds finds none, of the one within 5.5 Å that has the largest initial-state shift, against its own site in the perfect crystal (or, if it's on none, the mean of the sites), in eV", "methods_and_checks": ["Each is a ΔSCF shift in VASP, with a whole core hole, on r²SCAN's structure in a cell of 144 sites, and is positive for a higher binding energy. A small v is a vacancy. This method missed its lab check: r²SCAN's shifts of hosts' atoms were a mean 56% off those measured for the same bonds at surfaces, at interfaces and in films, mostly too large at charged defects and too small at neutral ones, and its shifts of guests were 89% off. That of Si–H in silicon had the wrong sign, and no metal's line was checked."], "members": [{"member": "C_O–Ta_Zr(-1)", "note": "The O is on or near a site of its own, 2.2 Å from the nearest part of the defect, and has 2 Zr at 2.03 to 2.05 Å and 1 Ta at 2.24 Å. The site of O that holds C is of kind 1 of 2, which has 4 Zr at 2.15 to 2.27 Å in the perfect crystal.", "r²SCAN": -0.27, "HSE06": -0.27, "PBEsol": -0.25}, {"member": "Cl_O–Ta_Zr(-2)", "note": "The O is on or near a site of its own, 2.2 Å from the nearest part of the defect, and has 3 Zr at 2.04 to 2.34 Å and 1 Ta at 2.18 Å. The site of O that holds Cl is of kind 2 of 2, which has 3 Zr at 2.05 to 2.16 Å in the perfect crystal.", "r²SCAN": -0.7, "HSE06": -0.8, "PBEsol": -0.56}, {"member": "N_O–Ta_Zr(0)", "note": "The O is on or near a site of its own, 2.0 Å from the nearest part of the defect, and has 1 Ta at 1.98 Å and 2 Zr at 2.14 to 2.21 Å. The site of O that holds N is of kind 1 of 2, which has 4 Zr at 2.15 to 2.27 Å in the perfect crystal.", "r²SCAN": 0.26, "HSE06": 0.28, "PBEsol": 0.25}], "agreement": {"margin": 0.1, "all methods": {"on_each_member's_sign": {"agree": 3, "disagree": 0}, "on_each_pair's_order": {"agree": 3, "disagree": 0}}, "HSE06 against r²SCAN": {"on_each_member's_sign": {"agree": 3, "disagree": 0}, "on_each_pair's_order": {"agree": 3, "disagree": 0}, "mean_difference": -0.0267, "mean_absolute_difference_as_percent_of_the_mean_size": 9.8, "mean_absolute_difference_in_changes_between_members_as_percent_of_their_mean_size": 12.5}, "PBEsol against r²SCAN": {"on_each_member's_sign": {"agree": 3, "disagree": 0}, "on_each_pair's_order": {"agree": 3, "disagree": 0}, "mean_difference": 0.05, "mean_absolute_difference_as_percent_of_the_mean_size": 13.8, "mean_absolute_difference_in_changes_between_members_as_percent_of_their_mean_size": 15.6}}}]}